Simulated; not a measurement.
{"material": "Pm-3m TbMg(110) on C2/c Y₂SiO₅(20-1)", "family": "metals on semiconductors and insulators", "design": {"substrate": "Y2SiO5", "film": "TbMg", "fit": 1}, "method": "One abrupt interface between two stoichiometric slabs in vacuum, at 0 K, with the film strained to the substrate. Indices are on the axes of each space group's standard setting. Each crystal was relaxed beforehand in r²SCAN+rVV10 in VASP. The learned potential PET-MAD ranked its faces and endings, and with D3 chose the arrangement, and but for magnetic metals and some other magnets set the film's thinning and inner displacements and each slab's far face, which DFT holds as they are. r²SCAN+rVV10 in our DFT code (PAW, 480 eV, dipole correction) relaxed up to 6 Å on each side of the interface, and the same atoms of each slab alone, for up to three pairs of endings. The values are those of the pair with the highest work of separation less the cost of its two cuts, which is the potential's less what the bare slabs gain in DFT. Band edges are those of the unstrained bulk crystals in HSE06, plus any spin–orbit shift from r²SCAN in VASP, lined up by the atoms' potentials in each slab's middle, and followed to the interface along any field there.", "check_against_measurements": {"summary": "The barriers were compared with published measurements on 249 pairs, whatever face was measured and with a pair's two barriers related by its measured gap, and were 0.45 eV off for electrons and 0.53 for holes (root mean square), with the largest misses on wide gaps. Their differences between two substrates under one metal beat predicting none, though for electrons only narrowly without the gaps of over 5 eV, but those between two metals on one substrate didn't: they were 0.44 eV off against 0.38, though 70% of those measured at 0.2 eV or more had the right sign. The works were compared with those of 62 pairs, mostly from liquid drops on ceramics or glass and then raised by 28% (the median by which the solid metals' calculated surface energies exceed their liquids' measured surface tensions), and were 0.76 J/m² too high on average, most of all on nitrides, SiC and diamond, and their differences were worse than predicting none (1.04 against 0.54 J/m²). The dipole is unchecked. Where two metals' barriers were calculated to differ by 0.65 eV or more, the measured difference was typically a third of that, so a ranking of metals is the calculation's, and may not hold in real contacts. The 25 electron barriers that were calculated at 0.6 eV or less, with 1.5 eV or more for holes, were 0.5 eV too low on average. About a fifth of the library was added after this comparison: most of its magnets, ordered alloys and semimetals, every crystal of over 24 atoms, and those with Pr, Nd or a noble gas. Eleven electron barriers with those metals, seven of them Cr's, were then 0.77 eV off, or 0.43 without Cr on BN, which was 2.2 eV too low. Three more were stopped unfinished.", "properties": {"electron barrier": {"bar": "missed, with an error in a change of substrate of 0.63 eV, against a bar of 0.40 and 1.31 for predicting no change", "least_change_taken_as_resolved": "0.65 eV"}, "hole barrier": {"bar": "missed, with an error in a change of substrate of 0.80 eV, against a bar of 0.40 and 1.71 for predicting no change", "least_change_taken_as_resolved": "0.8 eV"}}, "failed": {"a barrier's change between two metals on one substrate": "an error of 0.44 eV, against a bar of 0.40 and 0.38 for predicting no change", "work of separation": "an error in a change of 1.04 J/m², against a bar of 0.45 and 0.54 for predicting no change"}}, "known_limit": "Against measurements of liquid metals on crystals with a gap, this method's works of separation did worse than predicting no change. They are those of ideal, clean faces, and can be many times the measured ones, above all on diamond, SiC and nitrides. Where our DFT code holds a lanthanide's 4f shell in the core, it uses pslibrary's PAW files with an added f projector. That projector was set by agreement with VASP, so a repeat in VASP isn't wholly independent. Our DFT code often warns that a k-mesh, which is shifted off Γ, lacks the crystal's symmetry. For 107 bulk crystals with that warning, the HSE06 gaps were within 0.1 eV of VASP's. Its effect on the slabs is untested.", "warnings": ["The 4f electrons of Tb are held in the core, as for a trivalent atom, by pslibrary's PAW files with an added f projector that was set by agreement with VASP.", "Only those faces of Y₂SiO₅ that have small cells were tried, so it may have one of lower energy.", "Nothing tests how far the two crystals would react in time, or whether this interface could be grown. Other faces, endings or oxygen contents can give very different values."], "caution": "Some of these results are doubtful; see the notes after them.", "substrate": {"formula": "Y2SiO5", "space_group": "C2/c", "lattice_lengths_A": [14.412, 6.704, 10.377], "face": "(20-1)", "cells_in_the_ending": 1, "outer_planes_before_relaxing": "O, YO at 1.0 Å, YSiO₂ at 1.5 Å, O at 1.6 Å", "on_the_relaxed_bare_face": "each element's outermost atom lies at a depth of 0.0 Å for O, 0.9 Å for Y and 1.1 Å for Si", "hse06_gap_eV": 6.56, "r2scan_rvv10_gap_without_spin_orbit_coupling_eV": 5.42, "spin_orbit_coupling_included": true, "bare_ionisation_energy_eV": 7.45, "bare_electron_affinity_eV": 0.89}, "film": {"formula": "TbMg", "space_group": "Pm-3m", "lattice_lengths_A": [3.788, 3.788, 3.788], "face": "(110)", "cells_in_the_ending": 1, "outer_planes_before_relaxing": "TbMg, TbMg at 2.7 Å", "on_the_relaxed_bare_face": "each element's outermost atom lies at a depth of 0.0 Å for Mg and 0.3 Å for Tb", "note": "The lattice lengths are the unstrained crystal's, and the bare levels the strained film's.", "bare_work_function_eV": 3.72}, "fit": "6 cells of TbMg(110) on 2 of Y₂SiO₅(20-1), with [1-11] along [010], in 119.8 Å² and 252 atoms; the film is strained by +2.2% and −3.7% in the plane and +0.8% along its normal", "values": {"electron_barrier_eV": 1.35, "hole_barrier_eV": 5.21, "work_of_separation_J_per_m2": 1.4, "shortest_distance_across_A": 2.23, "interface_dipole_eV": 1.48}, "standard_errors": {}, "definitions": {"electron_barrier_eV": "The substrate's conduction edge less the Fermi level.", "hole_barrier_eV": "The Fermi level less the substrate's valence edge.", "work_of_separation_J_per_m2": "The energy to part the interface into two relaxed slabs, with the film still strained.", "shortest_distance_across_A": "The shortest distance between an atom of the substrate and one of the film.", "interface_dipole_eV": "How far joining raises the film's levels against the substrate's, from where a common vacuum level puts them."}, "search": ["the learned potential PET-MAD, with D3's dispersion, relaxed 32 placings, and has a work of separation of 1.43 J/m² for this one", "Y₂SiO₅ ends, before relaxing and in one cell of its face, in O, YO at 1.0 Å, YSiO₂ at 1.5 Å, O at 1.6 Å", "TbMg ends, before relaxing and in one cell of its face, in TbMg, TbMg at 2.7 Å", "the potential has no spin, and was given Y in place of Tb"], "other_endings": [], "bonding": "shortest distance across 2.23 Å (Tb–O, the film's atom first); contacts within 1.17 times their covalent radii and 0.7 Å of both atoms' shortest: Tb–O 6.7 per nm² at 2.23–2.55 Å, Mg–O 0.8 per nm² at 2.25 Å, Tb–Si 0.8 per nm² at 3.07 Å, Mg–Y 4.2 per nm² at 3.21–3.86 Å, Tb–Y 0.8 per nm² at 3.48 Å", "structure": {"cell_A": [[6.704, 0.0, 0.0], [0.0, 17.875, 0.0], [0.0, 0.0, 48.0]], "symbols": "O O Y O Si Y O O O O Y Si O Y O O O O Y O Si Y O O O O Y Si O Y O O O O Y O Si Y O O O O Y Si O Y O O O O Y O Si Y O O O O Y Si O Y O O O O Y O Si Y O O O O Y Si O Y O O O O Y O Si Y O O O O Y Si O Y O O O O Y O Si Y O O O O Y Si O Y O O O O Y O Si Y O O O O Y Si O Y O O O O Y O Si Y O O O O Y Si O Y O O O O Y O Si Y O O O O Y Si O Y O O O O Y O Si Y O O O O Y Si O Y O O O O Y O Si Y O O O O Y Si O Y O O Tb Mg Tb Mg Tb Mg Tb Mg Tb Mg Tb Mg Tb Mg Tb Mg Tb Mg Tb Mg Tb Mg Tb Mg Tb Mg Tb Mg Tb Mg Tb Mg Tb Mg Tb Mg Tb Mg Tb Mg Tb Mg Tb Mg Tb Mg Tb Mg Tb Mg Tb Mg Tb Mg Tb Mg Tb Mg Tb Mg", "substrate_atoms": 192, "positions_from_the_learned_potential_A": [[3.13, 0.92, 7.32], [0.35, 5.81, 7.87], [4.96, 5.24, 8.26], [4.93, 7.51, 8.27], [2.76, 1.95, 8.47], [0.36, 7.99, 8.45], [2.53, 8.72, 8.69], [3.58, 3.39, 8.35], [3.18, 6.13, 9.29], [3.43, 1.19, 9.8], [5.62, 1.94, 9.34], [3.66, 7.71, 9.27], [1.22, 2.35, 8.94], [1.45, 4.76, 9.43], [5.94, 4.15, 9.81], [0.81, 6.86, 10.42], [4.19, 8.21, 10.71], [6.09, 1.83, 11.37], [1.71, 1.26, 11.52], [1.45, 3.86, 11.7], [0.59, 7.22, 11.98], [5.89, 4.04, 12.04], [3.84, 4.97, 12.14], [6.63, 8.68, 12.25], [3.36, 2.42, 12.6], [6.27, 6.15, 12.63], [4.2, 7.12, 12.72], [2.74, 3.92, 12.73], [1.94, 7.29, 12.93], [5.06, 0.92, 13.12], [0.65, 0.38, 13.33], [5.72, 2.97, 13.99], [2.37, 4.36, 14.24], [4.0, 6.96, 14.9], [1.71, 6.41, 15.11], [5.29, 0.04, 15.3], [6.09, 3.41, 15.5], [0.85, 0.22, 15.52], [2.91, 1.18, 15.6], [0.01, 4.91, 15.63], [6.7, 7.56, 16.14], [0.44, 2.36, 16.17], [2.5, 3.32, 16.26], [3.96, 0.13, 16.27], [4.77, 3.5, 16.47], [4.99, 6.06, 16.66], [2.7, 5.52, 16.87], [4.33, 8.11, 17.53], [4.33, 0.57, 17.78], [2.7, 3.16, 18.44], [4.99, 2.62, 18.65], [4.77, 5.18, 18.84], [3.96, 8.55, 19.04], [2.5, 5.36, 19.05], [0.44, 6.33, 19.14], [6.7, 1.12, 19.17], [0.01, 3.77, 19.68], [2.91, 7.5, 19.71], [0.85, 8.47, 19.8], [6.09, 5.27, 19.81], [5.29, 8.64, 20.01], [1.71, 2.27, 20.2], [4.0, 1.73, 20.41], [2.37, 4.32, 21.07], [5.72, 5.71, 21.32], [0.65, 8.31, 21.98], [5.06, 7.76, 22.19], [1.94, 1.39, 22.38], [2.77, 4.76, 22.56], [4.19, 1.59, 22.56], [6.28, 2.51, 22.71], [3.37, 6.27, 22.7], [3.34, 8.9, 23.21], [3.84, 3.74, 23.25], [5.92, 4.66, 23.31], [0.64, 1.47, 23.37], [1.47, 4.84, 23.58], [1.66, 7.4, 23.69], [6.08, 6.84, 23.99], [4.36, 0.51, 24.53], [1.03, 1.97, 24.86], [6.18, 4.54, 25.6], [1.74, 3.96, 25.77], [1.57, 6.53, 25.93], [4.01, 0.97, 26.04], [5.93, 6.67, 26.16], [3.95, 7.76, 26.27], [3.44, 2.5, 26.14], [3.49, 5.22, 27.06], [6.54, 8.71, 26.98], [0.84, 0.78, 26.77], [2.86, 6.74, 26.9], [5.36, 1.09, 26.93], [5.23, 3.4, 27.21], [0.76, 2.9, 27.53], [2.5, 7.24, 28.41], [6.48, 9.86, 7.32], [3.7, 14.74, 7.87], [1.61, 14.17, 8.26], [1.58, 16.45, 8.27], [6.11, 10.89, 8.47], [3.71, 16.93, 8.45], [5.88, 17.66, 8.69], [0.23, 12.32, 8.35], [6.53, 15.07, 9.29], [0.08, 10.12, 9.8], [2.27, 10.87, 9.34], [0.31, 16.64, 9.27], [4.58, 11.28, 8.94], [4.8, 13.7, 9.43], [2.59, 13.08, 9.81], [4.16, 15.8, 10.42], [0.84, 17.15, 10.71], [2.74, 10.77, 11.37], [5.07, 10.2, 11.52], [4.8, 12.8, 11.7], [3.94, 16.16, 11.98], [2.54, 12.97, 12.04], [0.49, 13.9, 12.14], [3.28, 17.62, 12.25], [0.01, 11.36, 12.6], [2.91, 15.09, 12.63], [0.85, 16.05, 12.72], [6.09, 12.86, 12.73], [5.29, 16.23, 12.93], [1.71, 9.86, 13.12], [4.0, 9.31, 13.33], [2.37, 11.91, 13.99], [5.72, 13.3, 14.24], [0.65, 15.89, 14.9], [5.06, 15.35, 15.11], [1.94, 8.98, 15.3], [2.74, 12.34, 15.5], [4.2, 9.15, 15.52], [6.27, 10.12, 15.6], [3.36, 13.85, 15.63], [3.34, 16.5, 16.14], [3.79, 11.29, 16.17], [5.86, 12.26, 16.26], [0.61, 9.07, 16.27], [1.41, 12.44, 16.47], [1.64, 15.0, 16.66], [6.06, 14.46, 16.87], [0.98, 17.05, 17.53], [0.98, 9.51, 17.78], [6.06, 12.1, 18.44], [1.64, 11.56, 18.65], [1.41, 14.12, 18.84], [0.61, 17.49, 19.04], [5.86, 14.3, 19.05], [3.79, 15.26, 19.14], [3.34, 10.05, 19.17], [3.36, 12.71, 19.68], [6.27, 16.44, 19.71], [4.2, 17.4, 19.8], [2.74, 14.21, 19.81], [1.94, 17.58, 20.01], [5.06, 11.21, 20.2], [0.65, 10.66, 20.41], [5.72, 13.26, 21.07], [2.37, 14.65, 21.32], [4.0, 17.24, 21.98], [1.71, 16.7, 22.19], [5.29, 10.33, 22.38], [6.08, 13.69, 22.57], [0.84, 10.49, 22.58], [2.9, 11.46, 22.75], [0.04, 15.16, 22.75], [0.06, 17.83, 23.31], [0.36, 12.62, 23.33], [2.46, 13.62, 23.28], [3.97, 10.39, 23.36], [4.73, 13.8, 23.49], [4.99, 16.35, 23.69], [2.68, 15.8, 23.98], [0.99, 9.4, 24.65], [4.34, 10.8, 24.89], [2.77, 13.45, 25.48], [5.03, 12.86, 25.57], [4.79, 15.4, 25.88], [0.74, 9.83, 26.17], [2.52, 15.64, 26.13], [0.44, 16.52, 26.38], [6.58, 11.22, 26.32], [0.09, 13.96, 26.57], [2.91, 17.78, 26.61], [4.41, 9.96, 27.02], [6.09, 15.4, 26.86], [2.12, 10.15, 27.01], [1.73, 12.44, 27.05], [4.05, 12.2, 27.6], [5.59, 15.5, 28.41], [3.84, 5.27, 40.49], [0.5, 5.27, 40.68], [6.07, 3.78, 37.98], [4.96, 6.76, 37.87], [3.83, 5.28, 35.23], [0.48, 5.28, 35.23], [6.01, 3.79, 32.61], [4.98, 6.79, 32.33], [3.16, 5.31, 29.6], [6.29, 5.45, 29.85], [6.08, 8.25, 40.49], [2.73, 8.25, 40.68], [1.6, 6.76, 37.98], [0.49, 9.74, 37.87], [6.07, 8.25, 35.23], [2.72, 8.25, 35.23], [1.63, 6.71, 32.51], [0.43, 9.64, 32.46], [0.61, 8.24, 29.19], [3.95, 8.25, 29.88], [3.84, 14.21, 40.49], [0.5, 14.21, 40.68], [6.07, 12.72, 37.98], [4.96, 15.7, 37.87], [3.83, 14.21, 35.23], [0.48, 14.21, 35.23], [6.29, 12.73, 32.46], [4.85, 15.57, 32.43], [4.33, 13.77, 29.24], [1.2, 14.25, 29.79], [1.61, 11.23, 40.49], [4.97, 11.23, 40.68], [3.84, 9.74, 37.98], [2.72, 12.72, 37.87], [1.6, 11.23, 35.23], [4.95, 11.23, 35.23], [3.8, 9.78, 32.66], [2.98, 12.91, 32.46], [2.14, 11.12, 30.12], [5.56, 10.83, 30.08], [6.08, 17.18, 40.49], [2.73, 17.19, 40.68], [1.6, 15.7, 37.98], [0.49, 0.8, 37.87], [6.07, 17.19, 35.23], [2.72, 17.19, 35.23], [1.52, 15.76, 32.58], [0.51, 0.87, 32.5], [5.97, 17.19, 29.88], [2.5, 17.34, 29.87], [1.61, 2.29, 40.49], [4.97, 2.29, 40.68], [3.84, 0.8, 37.98], [2.72, 3.78, 37.87], [1.6, 2.3, 35.23], [4.95, 2.3, 35.23], [3.84, 0.7, 32.63], [2.68, 3.67, 32.5], [1.16, 2.54, 29.68], [4.49, 2.38, 30.17]], "relaxed_positions_A": [[3.13, 0.92, 7.32], [0.35, 5.81, 7.87], [4.96, 5.24, 8.26], [4.93, 7.51, 8.27], [2.76, 1.95, 8.47], [0.36, 7.99, 8.45], [2.53, 8.72, 8.69], [3.58, 3.39, 8.35], [3.18, 6.13, 9.29], [3.43, 1.19, 9.8], [5.62, 1.94, 9.34], [3.66, 7.71, 9.27], [1.22, 2.35, 8.94], [1.45, 4.76, 9.43], [5.94, 4.15, 9.81], [0.81, 6.86, 10.42], [4.19, 8.21, 10.71], [6.09, 1.83, 11.37], [1.71, 1.26, 11.52], [1.45, 3.86, 11.7], [0.59, 7.22, 11.98], [5.89, 4.04, 12.04], [3.84, 4.97, 12.14], [6.63, 8.68, 12.25], [3.36, 2.42, 12.6], [6.27, 6.15, 12.63], [4.2, 7.12, 12.72], [2.74, 3.92, 12.73], [1.94, 7.29, 12.93], [5.06, 0.92, 13.12], [0.65, 0.38, 13.33], [5.72, 2.97, 13.99], [2.37, 4.36, 14.24], [4.0, 6.96, 14.9], [1.71, 6.41, 15.11], [5.29, 0.04, 15.3], [6.09, 3.41, 15.5], [0.85, 0.22, 15.52], [2.91, 1.18, 15.6], [0.01, 4.91, 15.63], [6.7, 7.56, 16.14], [0.44, 2.36, 16.17], [2.5, 3.32, 16.26], [3.96, 0.13, 16.27], [4.77, 3.5, 16.47], [4.99, 6.06, 16.66], [2.7, 5.52, 16.87], [4.33, 8.11, 17.53], [4.33, 0.57, 17.78], [2.7, 3.16, 18.44], [4.99, 2.62, 18.65], [4.77, 5.18, 18.84], [3.96, 8.55, 19.04], [2.5, 5.36, 19.05], [0.44, 6.33, 19.14], [6.7, 1.12, 19.17], [0.01, 3.77, 19.68], [2.91, 7.5, 19.71], [0.85, 8.47, 19.8], [6.09, 5.27, 19.81], [5.29, 8.64, 20.01], [1.71, 2.27, 20.2], [4.0, 1.73, 20.41], [2.37, 4.32, 21.07], [5.72, 5.71, 21.32], [0.65, 8.31, 21.98], [5.06, 7.76, 22.19], [1.94, 1.39, 22.38], [2.78, 4.77, 22.57], [4.2, 1.6, 22.58], [6.28, 2.51, 22.64], [3.35, 6.29, 22.67], [3.32, 8.92, 23.17], [3.88, 3.75, 23.2], [5.95, 4.65, 23.35], [0.62, 1.49, 23.36], [1.49, 4.83, 23.6], [1.65, 7.4, 23.72], [6.07, 6.84, 23.97], [4.37, 0.53, 24.51], [0.96, 2.01, 24.85], [6.14, 4.54, 25.6], [1.69, 3.99, 25.88], [1.55, 6.56, 25.91], [3.96, 0.99, 26.01], [5.89, 6.69, 26.16], [3.92, 7.82, 26.21], [3.42, 2.54, 26.06], [3.51, 5.31, 27.04], [6.53, 8.71, 26.97], [0.76, 0.78, 26.74], [2.84, 6.82, 26.89], [5.28, 1.09, 26.94], [5.18, 3.41, 27.24], [0.71, 2.85, 27.54], [2.46, 7.33, 28.39], [6.48, 9.86, 7.32], [3.7, 14.74, 7.87], [1.61, 14.17, 8.26], [1.58, 16.45, 8.27], [6.11, 10.89, 8.47], [3.71, 16.93, 8.45], [5.88, 17.66, 8.69], [0.23, 12.32, 8.35], [6.53, 15.07, 9.29], [0.08, 10.12, 9.8], [2.27, 10.87, 9.34], [0.31, 16.64, 9.27], [4.58, 11.28, 8.94], [4.8, 13.7, 9.43], [2.59, 13.08, 9.81], [4.16, 15.8, 10.42], [0.84, 17.15, 10.71], [2.74, 10.77, 11.37], [5.07, 10.2, 11.52], [4.8, 12.8, 11.7], [3.94, 16.16, 11.98], [2.54, 12.97, 12.04], [0.49, 13.9, 12.14], [3.28, 17.62, 12.25], [0.01, 11.36, 12.6], [2.91, 15.09, 12.63], [0.85, 16.05, 12.72], [6.09, 12.86, 12.73], [5.29, 16.23, 12.93], [1.71, 9.86, 13.12], [4.0, 9.31, 13.33], [2.37, 11.91, 13.99], [5.72, 13.3, 14.24], [0.65, 15.89, 14.9], [5.06, 15.35, 15.11], [1.94, 8.98, 15.3], [2.74, 12.34, 15.5], [4.2, 9.15, 15.52], [6.27, 10.12, 15.6], [3.36, 13.85, 15.63], [3.34, 16.5, 16.14], [3.79, 11.29, 16.17], [5.86, 12.26, 16.26], [0.61, 9.07, 16.27], [1.41, 12.44, 16.47], [1.64, 15.0, 16.66], [6.06, 14.46, 16.87], [0.98, 17.05, 17.53], [0.98, 9.51, 17.78], [6.06, 12.1, 18.44], [1.64, 11.56, 18.65], [1.41, 14.12, 18.84], [0.61, 17.49, 19.04], [5.86, 14.3, 19.05], [3.79, 15.26, 19.14], [3.34, 10.05, 19.17], [3.36, 12.71, 19.68], [6.27, 16.44, 19.71], [4.2, 17.4, 19.8], [2.74, 14.21, 19.81], [1.94, 17.58, 20.01], [5.06, 11.21, 20.2], [0.65, 10.66, 20.41], [5.72, 13.26, 21.07], [2.37, 14.65, 21.32], [4.0, 17.24, 21.98], [1.71, 16.7, 22.19], [5.29, 10.33, 22.38], [6.07, 13.69, 22.58], [0.85, 10.48, 22.61], [2.9, 11.48, 22.7], [0.02, 15.18, 22.73], [0.05, 17.84, 23.3], [0.38, 12.62, 23.29], [2.45, 13.62, 23.32], [3.95, 10.41, 23.35], [4.72, 13.81, 23.49], [4.98, 16.36, 23.72], [2.68, 15.81, 23.96], [0.94, 9.39, 24.62], [4.3, 10.83, 24.87], [2.7, 13.46, 25.48], [4.98, 12.87, 25.61], [4.75, 15.39, 25.88], [0.71, 9.84, 26.15], [2.49, 15.65, 26.13], [0.38, 16.51, 26.33], [6.54, 11.22, 26.26], [0.03, 13.95, 26.62], [2.83, 17.82, 26.51], [4.39, 10.0, 27.04], [6.04, 15.41, 26.88], [2.11, 10.18, 26.92], [1.67, 12.44, 27.11], [4.04, 12.26, 27.55], [5.52, 15.55, 28.41], [3.84, 5.29, 40.59], [0.49, 5.29, 40.78], [6.07, 3.8, 38.08], [4.95, 6.78, 37.97], [3.83, 5.3, 35.33], [0.47, 5.3, 35.33], [6.04, 3.83, 32.74], [5.01, 6.84, 32.35], [3.19, 5.36, 29.57], [6.35, 5.36, 29.89], [6.07, 8.27, 40.59], [2.72, 8.27, 40.78], [1.6, 6.78, 38.08], [0.48, 9.76, 37.97], [6.06, 8.28, 35.33], [2.71, 8.28, 35.33], [1.67, 6.72, 32.59], [0.31, 9.61, 32.57], [0.5, 8.24, 29.25], [3.76, 8.32, 29.94], [3.84, 14.23, 40.59], [0.49, 14.23, 40.78], [6.07, 12.74, 38.08], [4.95, 15.72, 37.97], [3.83, 14.23, 35.33], [0.47, 14.23, 35.33], [6.33, 12.72, 32.55], [4.86, 15.57, 32.52], [4.3, 13.73, 29.28], [1.15, 14.29, 29.89], [1.6, 11.25, 40.59], [4.96, 11.25, 40.78], [3.83, 9.76, 38.08], [2.72, 12.74, 37.97], [1.59, 11.26, 35.33], [4.94, 11.26, 35.33], [3.72, 9.83, 32.78], [3.01, 12.97, 32.56], [1.92, 11.18, 30.34], [5.44, 10.8, 30.15], [6.07, 17.21, 40.59], [2.72, 17.21, 40.78], [1.6, 15.72, 38.08], [0.48, 0.82, 37.97], [6.06, 17.21, 35.33], [2.71, 17.21, 35.33], [1.5, 15.78, 32.68], [0.49, 0.88, 32.56], [5.96, 17.17, 29.94], [2.48, 17.32, 29.93], [1.6, 2.31, 40.59], [4.96, 2.31, 40.78], [3.83, 0.82, 38.08], [2.72, 3.8, 37.97], [1.59, 2.32, 35.33], [4.94, 2.32, 35.33], [3.83, 0.72, 32.7], [2.73, 3.7, 32.55], [1.23, 2.53, 29.68], [4.52, 2.47, 30.24]], "largest_force_eV_per_A": 0.015}, "notes_on_the_results": {"warnings": ["The joined cell has rearranged, moving an atom of Tb in TbMg by 1.3 Å, and another search could end elsewhere."]}, "run_times": ["structure search with the learned potential PET-MAD and D3 (252 atoms): 1,187 s on 16 vCPUs (AMD EPYC).", "r²SCAN+rVV10 potentials and edges of a bulk crystal in our DFT code (32 atoms): 22 s on 16 vCPUs (Intel Xeon).", "HSE06 band edges of a bulk crystal in our DFT code (32 atoms): 7 s on 60 vCPUs (AMD EPYC).", "r²SCAN+rVV10 relaxation of a slab in our DFT code, 3 runs (60 to 252 atoms): 63 to 3,669 s each on 16 vCPUs (Intel Xeon).", "r²SCAN+rVV10 single point of a slab in our DFT code (252 atoms): 344 s on 60 vCPUs (Intel Xeon).", "r²SCAN+rVV10 single point of a slab in our DFT code, 2 runs (60 to 192 atoms): 75 to 530 s each on 16 vCPUs (Intel Xeon)."]}